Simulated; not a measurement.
{"material": "amorphous Ge₁₈Si₁₆Te₄₆.₉Se₁₉.₁", "family": "chalcogenide glasses", "design": {"Ge": 18, "As": 0, "Sb": 0, "Si": 16, "Ga": 0, "chalcogens": {"Te": 71, "Se": 29}}, "nominal_atomic_percent": {"Ge": 18, "Si": 16, "Te": 46.86, "Se": 19.14}, "method": "One small cell of this glass, which a learned potential quenched from the melt. r²SCAN-D3 in the DFT code relaxed the atoms without spin, in a cell whose volume the potential had set, and HSE06 was run on the result. A gap lies between a cell's highest filled and lowest empty levels at Γ. The gap without tail states leaves about four orbitals per hundred atoms out of each band. The formation energy is from the elements' crystals, with no correction. The quench is many orders of magnitude faster than any real melt's, and the glass has no hydrogen or pores, so a deposited film may be denser or lighter. This composition may crystallise or unmix when it is really melted. In tests r²SCAN-D3 lowered the potential's resting cells by 20 to 75 meV/atom, so the potential's structures are approximate.", "check_against_measurements": "None of these values has been checked against measurements.", "atoms_in_the_cell": {"Ge": 15, "Se": 16, "Si": 13, "Te": 38}, "shows_crystalline_order": false, "formation_energy_ev_per_atom": -0.083, "r2scan_gap_ev": 0.581, "r2scan_gap_without_tail_states_ev": 1.185, "hse06_gap_ev": 0.912, "hse06_gap_without_tail_states_ev": 1.569, "relaxation": {"converged": true, "steps": 15, "energy_change_ev": -1.596, "largest_force_left_ev_per_angstrom": 0.027}, "structure_from_the_learned_potential": {"cubic_cell_side_angstrom": 14.122, "positions_angstrom": {"Ge": [[10.621, 4.542, 2.944], [7.539, 5.032, 5.554], [5.061, 6.389, 12.318], [8.405, 1.112, 3.635], [6.172, 2.536, 11.333], [13.911, 2.674, 0.827], [2.69, 1.727, 6.453], [5.93, 11.984, 7.662], [1.91, 5.716, 9.961], [9.054, 7.988, 4.228], [11.452, 10.903, 13.893], [5.0, 13.331, 4.235], [9.186, 9.057, 12.135], [9.6, 2.987, 9.583], [0.767, 1.343, 12.911]], "Se": [[0.56, 6.71, 11.885], [12.151, 11.928, 6.959], [4.712, 12.234, 9.881], [0.46, 6.658, 8.069], [6.952, 1.38, 9.219], [0.275, 2.859, 11.04], [5.2, 11.66, 13.56], [2.051, 10.611, 11.834], [6.889, 6.106, 13.998], [7.938, 13.114, 11.965], [1.349, 10.371, 7.717], [12.761, 8.773, 5.571], [3.032, 0.361, 12.602], [13.066, 11.582, 3.235], [1.887, 11.761, 0.989], [10.546, 0.711, 9.786]], "Si": [[1.796, 6.027, 13.665], [8.105, 5.302, 12.276], [11.806, 10.783, 4.998], [1.0, 1.53, 9.356], [10.801, 4.81, 6.745], [2.065, 8.193, 7.53], [2.997, 12.253, 13.159], [12.229, 13.681, 2.756], [6.195, 11.662, 11.483], [13.22, 9.974, 7.471], [5.135, 8.983, 5.039], [1.49, 9.83, 13.922], [8.47, 13.93, 9.881]], "Te": [[6.117, 9.242, 7.307], [3.102, 7.994, 0.568], [2.722, 13.43, 5.465], [6.829, 0.43, 5.651], [13.298, 13.505, 12.218], [10.785, 0.463, 4.597], [3.486, 1.783, 8.951], [0.347, 13.249, 9.728], [9.1, 2.938, 6.734], [9.08, 9.877, 0.465], [2.824, 7.905, 5.11], [8.631, 2.846, 12.573], [6.865, 9.262, 10.937], [7.617, 13.979, 1.499], [10.986, 13.578, 0.569], [5.012, 0.579, 2.01], [6.505, 7.259, 3.674], [7.994, 3.715, 3.055], [13.319, 8.895, 0.164], [9.362, 10.637, 4.37], [3.475, 4.277, 12.966], [12.447, 4.548, 4.87], [0.59, 5.098, 1.573], [0.221, 0.981, 2.774], [12.452, 8.782, 9.567], [0.186, 2.225, 7.07], [11.828, 4.526, 9.007], [8.533, 11.969, 8.348], [10.207, 6.631, 11.919], [5.288, 4.606, 6.951], [5.538, 10.861, 3.393], [6.563, 5.12, 10.23], [10.549, 7.066, 2.274], [3.77, 3.548, 4.933], [9.365, 6.933, 6.741], [11.014, 10.721, 11.066], [3.667, 7.731, 9.378], [11.312, 3.131, 0.794]]}}, "structure_relaxed_by_dft": {"cubic_cell_side_angstrom": 14.122, "positions_angstrom": {"Ge": [[10.876, 4.568, 2.854], [7.565, 4.511, 5.688], [4.948, 6.651, 12.149], [8.536, 1.001, 3.65], [6.212, 2.579, 11.389], [13.93, 2.435, 0.829], [2.57, 1.925, 6.603], [6.039, 12.162, 7.71], [1.546, 5.313, 9.849], [9.036, 8.011, 4.074], [11.474, 10.824, 13.806], [5.023, 13.516, 4.246], [9.072, 9.04, 12.164], [9.479, 3.144, 9.686], [0.529, 1.123, 12.885]], "Se": [[0.42, 6.676, 11.682], [12.282, 11.938, 7.082], [4.817, 12.35, 9.915], [0.202, 6.736, 7.789], [7.052, 1.449, 9.252], [0.074, 2.667, 11.105], [5.24, 11.918, 13.579], [2.132, 10.578, 11.858], [6.655, 6.361, 13.999], [8.092, 13.144, 11.954], [1.466, 10.251, 7.8], [12.69, 8.739, 5.723], [2.849, 0.391, 12.846], [13.299, 11.514, 3.484], [1.983, 11.619, 1.066], [10.616, 0.921, 9.952]], "Si": [[1.704, 5.872, 13.343], [8.013, 5.41, 12.493], [11.846, 10.783, 5.127], [0.895, 1.405, 9.373], [11.048, 4.636, 6.703], [1.969, 8.06, 7.308], [2.984, 12.234, 13.229], [12.479, 13.527, 2.79], [6.26, 11.786, 11.514], [13.306, 9.947, 7.594], [5.121, 9.223, 5.04], [1.452, 9.8, 13.904], [8.613, 14.01, 9.851]], "Te": [[6.048, 9.455, 7.317], [2.839, 7.784, 0.526], [2.767, 13.681, 5.481], [7.001, 0.302, 5.679], [13.222, 13.227, 12.133], [10.953, 0.407, 4.543], [3.369, 1.849, 9.068], [0.617, 13.068, 9.827], [9.331, 2.787, 6.837], [9.068, 10.004, 0.433], [2.818, 8.078, 4.886], [8.543, 2.98, 12.822], [6.832, 9.341, 10.956], [7.632, 13.999, 1.497], [11.207, 13.383, 0.593], [5.159, 0.879, 2.104], [6.475, 7.541, 3.633], [8.363, 3.697, 3.128], [13.248, 8.974, 0.29], [9.413, 10.626, 4.394], [3.379, 4.364, 12.273], [12.662, 4.523, 4.775], [0.811, 4.796, 1.349], [0.484, 0.818, 2.754], [12.431, 8.794, 9.712], [14.117, 1.945, 7.078], [11.905, 4.676, 8.991], [8.661, 12.039, 8.313], [10.165, 6.673, 12.039], [4.93, 5.234, 7.149], [5.394, 11.081, 3.343], [6.646, 5.184, 10.361], [10.292, 6.986, 1.989], [3.23, 4.163, 5.347], [9.296, 6.577, 6.364], [10.862, 10.769, 11.027], [3.628, 7.061, 9.001], [11.351, 2.93, 0.816]]}}, "run_times": ["a learned potential's quench at 0.5 K/ps in LAMMPS, 4 melts to a run, 4 runs (399 to 401 atoms): 6,226 to 6,344 s each on 4 vCPUs (AMD EPYC).", "a learned potential's quench of 6 small cells in LAMMPS (79 atoms): 314 s on 4 vCPUs (AMD EPYC).", "r²SCAN-D3 relaxation, 6 runs (78 to 82 atoms): 174 to 455 s each on 16 vCPUs (AMD EPYC).", "r²SCAN-D3 single point, 6 runs (78 to 82 atoms): 12 to 15 s each on 16 vCPUs (AMD EPYC).", "HSE06 single point, 6 runs (78 to 82 atoms): 39 to 104 s each on 16 vCPUs (AMD EPYC, Intel Xeon)."]}